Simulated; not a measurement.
{"formula": "Sr3ZnGa2", "space_group": "Cmmm", "property": "plasma frequency and Fermi velocity", "method": {"name": "r²SCAN", "program": "The DFT code and BoltzTraP2 26.3.1", "known_error": "In our tests on 28 metals, its plasma frequencies missed the measured ones by 13% in the median and were mostly too high, most of all in the magnets Fe and FeSn, at 1.7 and 2.6 times the measured."}, "notes": ["BoltzTraP2 interpolated the bands from 1331 irreducible k-points. The sums over the Fermi surface are at 300 K, without spin–orbit coupling. The plasma frequency is Drude's, unscreened. All electrons are taken to have one mean free path λ, which isn't calculated. Correlations that make electrons heavier are left out."], "structure": {"cell": {"a": 5.488, "b": 16.481, "c": 3.885}, "sites": [["Sr", "2a", 0, 0, 0], ["Sr", "4i", 0, 0.3327, 0], ["Zn", "2c", 0.5, 0, 0.5], ["Ga", "4j", 0, 0.1668, 0.5]], "relaxed_in": "r²SCAN", "starting_structure": "a guess, made by putting other elements into a known structure and scaling its cell"}, "values": {"plasma_frequency_eV": 4.83, "rms_fermi_velocity_1e5_m_per_s": 6.63, "resistivity_times_mean_free_path_1e-16_ohm_m2": 14.8, "lowest_plasma_frequency_eV": 4.7, "highest_plasma_frequency_eV": 5.05, "resistivity_times_mean_free_path_along_best_axis_1e-16_ohm_m2": 13.6, "resistivity_times_mean_free_path_along_worst_axis_1e-16_ohm_m2": 15.8}, "ground_state": {"method": "r²SCAN", "program": "dft", "energy_above_hull_meV_per_atom": 89, "magnetic_order": "none"}, "notes_on_the_results": {"notes": ["The plasma frequency is 5.05 eV along c, 4.73 along b and 4.70 along a, with a root mean square of 4.83. On their own k-mesh, these sums have 0.59 states per eV and atom at the Fermi level.", "The resistivity times λ is 13.6 × 10⁻¹⁶ Ω m² along c, 15.2 along a and 15.8 along b, with a harmonic mean of 14.8."]}, "run_times": {"this_property": ["r²SCAN single point with band energies (6 atoms, 240 k-points, bands at 79 k-points): 21 s on 4 vCPUs (Intel Xeon).", "r²SCAN single point with band energies, 6 runs (6 atoms, 240 k-points): from 5 s (bands at 204 k-points) to 17 s (bands at 320 k-points) on 16 vCPUs (AMD EPYC), summing to 54 s.", "BoltzTraP2, band interpolation and Boltzmann transport, 4 runs (6 atoms, 5 bands): from 6 s (79 irreducible k-points) to 14 s (1,331 irreducible k-points) on 4 vCPUs (AMD EPYC), summing to 34 s.", "Together these used 18 vCPU-minutes."]}}